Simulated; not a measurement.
{"reaction": "Zn(CH3)2 + N2H4 → Zn(NH2NH)(CH3) + CH4", "what": "Protolysis in the gas: the NH2NH of N2H4 takes the place of CH3 on Zn, and that leaves with its H.", "about": "One reaction of two uncharged molecules in the gas. The first is a precursor for atomic layer or chemical vapour deposition, a fragment of one or the product of its earlier exchanges, and the other a co-reactant, etchant, by-product or radical that it may meet. Such reactions run where doses overlap, and are only analogues of those on a surface. The reaction was listed by rule, so the same pair may react faster in another way, and its molecules may never have been made. Each is taken as a monomer, though some, such as BH3 and many of Al's, dimerise. Formulas show which atoms are joined, and no multiple bonds.", "method": {"program": "PySCF 2.15.1, in Gaussian basis sets with density fitting. Elements beyond Kr have scalar-relativistic core potentials, and lighter ones no relativity.", "search": "The learned potential OrbMol-v2 searched each molecule's shapes, conformers and spins. It sought the path from random guesses with the bonds half made, and by drawing the free molecules together, and followed each saddle down on both sides. Isomers of one complex are taken to interconvert freely.", "structures": "The lowest few forms of each molecule and the lowest path's saddles were relaxed in ωB97X-D3(BJ), in def2-TZVP with def2-SVP on C and H. So were that path's intermediates, and the reactants' complex and the deepest one where the potential binds them by over 34 kJ/mol, in one whole spin. That functional also gave the harmonic vibrations (by finite differences), the dipoles, the Mayer bond orders and the Hirshfeld charges, whose free atoms are spherical, spin-restricted Hartree–Fock ones.", "energies": "Single points on those structures in def2-TZVPD, with no counterpoise correction. ωB97M-V is the main method, and each molecule has the spin that is lowest in it. Open shells are unrestricted, and so is a singlet saddle, pair's complex or molecule with a partly filled d shell, where ωB97X-D3(BJ) finds that lower. Those states were tested for stability only in that functional, from which the others start. The d⁰ molecules of Cr, Ru and Os were tested too, unless a doubt says otherwise, but are taken as open shells only where all four functionals prefer that by 8 kJ/mol or more, since exact exchange favours it. Other singlet molecules are restricted and untested. r²SCAN has no exact exchange, and usually puts barriers too low. Spin–orbit coupling is left out, but for the levels of free O, OH and halogen atoms, which are from separate first-order PBE0 runs in our DFT code.", "CCSD(T)": "On restricted Hartree–Fock orbitals with a frozen core, in def2-TZVPP, plus MP2's change on going to def2-QZVPP. It isn't extrapolated to a complete basis. Transition metals' outer s and p shells, and the d shells of Ga to Br and In to I, are correlated in these valence bases with no counterpoise correction, which overbinds their saddles and complexes (by up to 26 kJ/mol, or 39%, in a few tests in MP2).", "thermal_terms": "Ideal gases at 1 bar, of rigid rotors with unscaled harmonic vibrations, each in one conformer. The entropy of modes under about 100 cm⁻¹ is damped by Grimme's formula. All the methods share these terms.", "rates": "Transition-state theory from the free reactants over each saddle, with Eckart's tunnelling. That is in series with their meeting, as hard spheres 5 Å across, and with the products' parting, by detailed balance with such a meeting (or for a single product, with its falling apart at kT/h). They're forward rates, in the limit of high pressure, with any complex in a steady state. An error of 10 kJ/mol changes one eightfold at 300 °C. The shared entropies' error can be tenfold too, and isn't in the spread."}, "known_errors": ["Against measurements on small molecules, ωB97M-V missed three of our five marks. Its reaction enthalpies are off by 7 kJ/mol on average (8%) in 27 cases with no transition metal, which passed, and by 20 (24%) in 14 with one, which missed. Its 16 rates of abstraction are off threefold on average, which passed. Its 12 other rates are off twentyfold, and their changes between like cases by 106%, which missed. The worst are its only two of transition metals: Ti(NMe2)4 with NH3 is ten million times too slow, for no known reason, and Fe(CO)4 with H2, which changes spin, 20,000 times too fast. Its 20 activation energies are off by 7 kJ/mol (42%), which missed. In that order CCSD(T), which lacks that Ti case, is off by 6%, 16%, elevenfold, eightfold and 21%. Four more cases have no calculated rate. Nearly all the rates are of silanes and germanes, and none is of Mo, W, Ru, Rh or Ir, nor of an exchange between centres, a silylation, an addition to an oxo or a transfer of O.", "In 47 random cases with a rate, most of them small, a separate search from other random starts gave one over ten times higher in 1 (2%), by 300,000 times, and over ten times lower in 2.", "DFT refines only the potential's lowest saddle for a stage, unless that fails. "], "molecules": {"Zn(CH3)2": {"spin": "singlet", "reacting_bonds": ["Zn–C 1.94 Å, order 1.01"], "charges_e": ["Zn +0.48"], "dipole_D": 0.0, "symmetry_number": 6}, "N2H4": {"spin": "singlet", "reacting_bonds": ["H–N 1.02 Å, order 0.99"], "dipole_D": 2.04, "symmetry_number": 2}, "Zn(NH2NH)(CH3)": {"spin": "singlet", "reacting_bonds": ["Zn–N 1.82 Å, order 0.95; summed over that group's 2 donor atoms, 0.99"], "charges_e": ["Zn +0.51"], "dipole_D": 1.34, "symmetry_number": 1}, "CH4": {"spin": "singlet", "reacting_bonds": ["H–C 1.10 Å, order 1.00"], "dipole_D": 0.0, "symmetry_number": 12}}, "reaction_enthalpy_at_298_K_kJ_mol": {"ωB97M-V": -32.0, "PW6B95-D3(BJ)": -33.2, "PBE0-D3(BJ)": -30.1, "r²SCAN-D4": -36.5, "CCSD(T)": -34.5, "range": "6.4 kJ/mol, 19% of their mean size", "signs": "agree"}, "of_which_zero_point_kJ_mol": -3.9, "reaction_entropy_at_298_K_J_mol_K": -5.3, "ωB97M-V_reaction_free_energy_at_1_bar_kJ_mol": {"100 °C": -29.8, "200 °C": -29.0, "300 °C": -28.1, "400 °C": -27.2}, "paths": [{"whole_spin": "singlet", "tries": 144, "path": "The lowest found. A lower one may exist.", "stages": [{"saddle_between": "the reactants' complex and the products' complex, by descents on the potential, whose saddle is like this one", "imaginary_mode_cm-1": "1542i", "enthalpy_over_the_free_reactants_at_298_K_kJ_mol": {"ωB97M-V": 104.4, "PW6B95-D3(BJ)": 104.5, "PBE0-D3(BJ)": 93.2, "r²SCAN-D4": 84.6, "CCSD(T)": 96.5, "range": "19.9 kJ/mol, 21% of their mean size", "signs": "agree"}, "of_which_zero_point_kJ_mol": -9.4, "entropy_at_298_K_J_mol_K": -137.4, "parting": ["Zn–C 2.24 Å, order 0.48", "H–N 1.32 Å, order 0.36"], "forming": ["Zn–N 2.02 Å, order 0.47; summed over that group's 2 donor atoms, 0.54", "H–C 1.43 Å, order 0.51"], "other_bonds_between_the_two": ["Zn–H 1.86 Å, order 0.15"], "charge_on_the_first_reactants_atoms_e": 0.07, "structure_Å": "Zn 0.00 0.00 0.00; C 1.91 0.07 -0.39; H 2.12 -0.10 -1.45; H 2.33 1.05 -0.11; H 2.45 -0.69 0.19; C -1.23 1.06 1.55; H -2.22 1.07 2.03; H -0.99 2.10 1.28; H -0.53 0.75 2.35; N -1.84 -0.74 -0.39; H -1.77 0.18 0.56; H -2.45 -0.71 -1.20; N -1.82 -2.01 0.27; H -1.50 -2.74 -0.37; H -2.74 -2.27 0.59"}], "lowest_complexes_found": [{"what": "the reactants' complex", "enthalpy_over_the_free_reactants_at_298_K_kJ_mol": {"ωB97M-V": -36.8, "PW6B95-D3(BJ)": -32.4, "PBE0-D3(BJ)": -36.7, "r²SCAN-D4": -39.9, "range": "7.5 kJ/mol, 21% of their mean size", "signs": "agree"}, "entropy_at_298_K_J_mol_K": -129.9, "parting": ["Zn–C 1.97 Å, order 0.97", "H–N 1.01 Å, order 0.98"], "forming": ["Zn–N 2.33 Å, order 0.22", "H–C 2.55 Å, order 0.03"], "charge_on_the_first_reactants_atoms_e": -0.16}]}], "rates": {"°C": [100, 200, 300, 400], "log10_rate_constant_cm3_per_molecule_and_s": {"ωB97M-V": [-27.4, -24.6, -22.6, -21.2], "PW6B95-D3(BJ)": [-27.4, -24.6, -22.6, -21.2], "PBE0-D3(BJ)": [-25.8, -23.3, -21.6, -20.3], "r²SCAN-D4": [-24.6, -22.4, -20.8, -19.6], "CCSD(T)": [-26.3, -23.7, -21.9, -20.5], "range": [2.8, 2.2, 1.8, 1.6]}, "ωB97M-V_log10_chance_per_collision": [-18.0, -15.3, -13.3, -11.9], "ωB97M-V_limited_at_300_°C_by": "a saddle", "ωB97M-V_tunnelling_factor_at_the_highest_saddle": [7.6, 3.0, 2.0, 1.6]}, "run_times": ["search over shapes, conformers and spins, with the learned potential OrbMol-v2, 4 runs (5 to 10 atoms): 9 to 28 s each on 4 vCPUs (AMD EPYC, Intel Xeon).", "ωB97X-D3(BJ) relaxations and vibrations, and single points in four functionals, in PySCF, 3 runs (5 to 9 atoms): 15 to 146 s each on 4 vCPUs (AMD EPYC).", "ωB97X-D3(BJ) relaxations and vibrations, and single points in four functionals, in PySCF (10 atoms): 203 s on 8 vCPUs (Intel Xeon).", "search for a reaction's path, with the learned potential OrbMol-v2, 2 runs (15 atoms): 395 to 468 s each on 16 vCPUs (AMD EPYC).", "ωB97X-D3(BJ) saddle search and vibrations, and single points in four functionals, in PySCF (15 atoms): 585 s on 8 vCPUs (AMD EPYC).", "ωB97X-D3(BJ) relaxation of a complex, its vibrations, and single points in four functionals, in PySCF (15 atoms): 468 s on 8 vCPUs (AMD EPYC).", "CCSD(T) in a triple-zeta basis, and MP2 in that and a quadruple-zeta one, in PySCF (15 atoms): 2,161 s on 16 vCPUs (Intel Xeon).", "CCSD(T) in a triple-zeta basis, and MP2 in that and a quadruple-zeta one, in PySCF, 2 runs (9 to 10 atoms): 268 to 806 s each on 8 vCPUs (Intel Xeon).", "CCSD(T) in a triple-zeta basis, and MP2 in that and a quadruple-zeta one, in PySCF, 2 runs (5 to 6 atoms): 7 to 22 s each on 4 vCPUs (AMD EPYC)."]}